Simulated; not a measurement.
{"material": "P6₃/mmc AuSn(10-10) on Fm-3m Ba₂MgWO₆(100)", "family": "metals on semiconductors and insulators", "design": {"substrate": "Ba2MgWO6", "film": "AuSn", "fit": 1}, "method": "One abrupt interface between two stoichiometric slabs in vacuum, at 0 K, with the film strained to the substrate. Each crystal was relaxed beforehand in r²SCAN+rVV10 in VASP. The learned potential PET-MAD ranked its faces and endings, and with D3 chose the arrangement, and but for a ferromagnet set the film's thinning and inner displacements and each slab's far face, which DFT holds as they are. r²SCAN+rVV10 in our DFT code (PAW, 480 eV, dipole correction) relaxed up to 6 Å on each side of the interface, and the same atoms of each slab alone, for up to three pairs of endings. The values are those of the pair with the highest work of separation less what its two cuts cost in the potential. Band edges are those of the unstrained bulk crystals in HSE06, plus any spin–orbit shift from r²SCAN in VASP, lined up by the atoms' potentials in each slab's middle, and followed to the interface along any field there.", "check_against_measurements": {"summary": "The barriers were compared with published measurements on 249 pairs, whatever face was measured and with a pair's two barriers related by its measured gap, and were 0.45 eV off for electrons and 0.53 for holes (root mean square), with the largest misses on wide gaps. Their differences between two substrates under one metal beat predicting none, though for electrons only narrowly without the gaps of over 5 eV, but those between two metals on one substrate didn't: they were 0.44 eV off against 0.38, though 70% of those measured at 0.2 eV or more had the right sign. The works were compared with those of 62 pairs, mostly from liquid drops on ceramics or glass and then raised by 28% (the median by which the solid metals' calculated surface energies exceed their liquids' measured surface tensions), and were 0.76 J/m² too high on average, most of all on nitrides, SiC and diamond, and their differences were worse than predicting none (1.04 against 0.54 J/m²). The dipole is unchecked. Where two metals' barriers were calculated to differ by 0.65 eV or more, the measured difference was typically a third of that, so a ranking of metals is the calculation's, and may not hold in real contacts. The 25 electron barriers that were calculated at 0.6 eV or less, with 1.5 eV or more for holes, were 0.5 eV too low on average. About a fifth of the library was added after this comparison: most of its magnets, ordered alloys and semimetals, every crystal of over 24 atoms, and those with Pr, Nd or a noble gas. Eleven electron barriers with those metals, seven of them Cr's, were then 0.77 eV off, or 0.43 without Cr on BN, which was 2.2 eV too low. Three more were stopped unfinished.", "properties": {"electron barrier": {"bar": "missed, with an error in a change of substrate of 0.63 eV, against a bar of 0.40 and 1.31 for predicting no change", "least_change_taken_as_resolved": "0.65 eV"}, "hole barrier": {"bar": "missed, with an error in a change of substrate of 0.80 eV, against a bar of 0.40 and 1.71 for predicting no change", "least_change_taken_as_resolved": "0.8 eV"}}, "failed": {"a barrier's change between two metals on one substrate": "an error of 0.44 eV, against a bar of 0.40 and 0.38 for predicting no change", "work of separation": "an error in a change of 1.04 J/m², against a bar of 0.45 and 0.54 for predicting no change"}}, "known_limit": "Against measurements of liquid metals on crystals with a gap, this method's works of separation did worse than predicting no change. They are those of ideal, clean faces, and can be many times the measured ones, above all on diamond, SiC and nitrides. Where a line on other endings gives only their values, their warnings weren't printed. Such an ending may have a field, charge in its bands, next to no gap or rearranged atoms, as about half of those in a test of junctions did. Our DFT code often warns that a k-mesh, which is shifted off Γ, lacks the crystal's symmetry. For 107 bulk crystals with that warning, the HSE06 gaps were within 0.1 eV of VASP's. Its effect on the slabs is untested.", "warnings": ["Nothing tests whether the two crystals would react, or whether this interface could be grown. Other faces, endings or oxygen contents can give very different values."], "substrate": {"formula": "Ba2MgWO6", "space_group": "Fm-3m", "lattice_lengths_A": [8.076, 8.076, 8.076], "face": "(100)", "cells_in_the_ending": 1, "outer_planes_before_relaxing": "Ba₂O₂, MgWO₄ at 2.1 Å", "hse06_gap_eV": 4.29, "spin_orbit_coupling_included": true, "bare_ionisation_energy_eV": 5.09, "bare_electron_affinity_eV": 0.8}, "film": {"formula": "AuSn", "space_group": "P6_3/mmc", "lattice_lengths_A": [4.334, 4.334, 5.586], "face": "(10-10)", "cells_in_the_ending": 1, "outer_planes_before_relaxing": "Sn, Au₂ at 1.3 Å, Sn at 2.5 Å", "bare_work_function_eV": 4.41}, "fit": "4 cells of AuSn(10-10) on 3 of Ba₂MgWO₆(100), with [0001] along [011], in 97.8 Å² and 214 atoms; the film is strained by +2.2% and −1.2% in the plane and −0.5% along its normal", "values": {"electron_barrier_eV": 0.88, "hole_barrier_eV": 3.4, "work_of_separation_J_per_m2": 0.8, "shortest_distance_across_A": 2.14, "interface_dipole_eV": 2.72}, "standard_errors": {}, "definitions": {"electron_barrier_eV": "The substrate's conduction edge less the Fermi level.", "hole_barrier_eV": "The Fermi level less the substrate's valence edge.", "work_of_separation_J_per_m2": "The energy to part the interface into two relaxed slabs, with the film still strained.", "shortest_distance_across_A": "The shortest distance between an atom of the substrate and one of the film.", "interface_dipole_eV": "How far joining raises the film's levels against the substrate's, from where a common vacuum level puts them."}, "search": ["the learned potential PET-MAD, with D3's dispersion, relaxed 30 placings of 3 pairs of endings, and has a work of separation of 0.95 J/m² for this one", "Ba₂MgWO₆ ends, before relaxing and in one cell of its face, in Ba₂O₂, MgWO₄ at 2.1 Å", "AuSn ends, before relaxing and in one cell of its face, in Sn, Au₂ at 1.3 Å, Sn at 2.5 Å"], "other_endings": ["in the same DFT with Ba₂MgWO₆ ending in BaO, MgWO₄ at 2.0 Å, which ranks 0.06 J/m² behind: electron barrier 1.17 eV, hole barrier 3.12 eV, dipole +2.83 eV and work of separation 0.82 J/m²", "in the same DFT with Ba₂MgWO₆ ending in MgWO₄, Ba₂O₂ at 2.0 Å, which ranks 0.16 J/m² behind: electron barrier 0.68 eV, hole barrier 3.61 eV, dipole +0.65 eV and work of separation 0.64 J/m²"], "bonding": "shortest distance across 2.14 Å (Sn–O, the film's atom first); contacts within 1.17 times their covalent radii and 0.7 Å of both atoms' shortest: Sn–O 3.1 per nm² at 2.14–2.21 Å, Sn–Ba 1.0 per nm² at 3.26 Å, Au–Ba 8.2 per nm² at 3.85–4.04 Å", "structure": {"cell_A": [[5.71, 0.0, 0.0], [0.0, 17.131, 0.0], [0.0, 0.0, 48.0]], "symbols": "Mg W O O O O O Ba Ba O Mg W O O O O O Ba Ba O Mg W O O O O O Ba Ba O Mg W O O O O O Ba Ba O Mg W O O O O O Ba Ba O Mg W O O O O O Ba Ba O Mg W O O O O O Ba Ba O Mg W O O O O O Ba Ba O Mg W O O O O O Ba Ba O Mg W O O O O O Ba Ba O Mg W O O O O O Ba Ba O Mg W O O O O O Ba Ba O Mg W O O O O O Ba Ba O Mg W O O O O O Ba Ba O Mg W O O O O O Ba Ba O Sn Au Au Sn Sn Au Au Sn Sn Au Au Sn Sn Au Au Sn Sn Au Au Sn Sn Au Au Sn Sn Au Au Sn Sn Au Au Sn Sn Au Au Sn Sn Au Au Sn Sn Au Au Sn Sn Au Au Sn Sn Au Au Sn Sn Au Au Sn Sn Au Au Sn Sn Au Au Sn", "substrate_atoms": 150, "positions_from_the_learned_potential_A": [[2.86, 2.86, 7.04], [0.0, 17.13, 7.2], [1.33, 4.38, 7.03], [4.38, 1.33, 7.03], [1.33, 1.33, 7.02], [4.38, 4.38, 7.02], [0.0, 17.13, 9.03], [0.0, 2.85, 8.98], [2.86, 0.0, 8.98], [2.85, 2.85, 9.12], [5.71, 17.13, 11.11], [2.85, 2.86, 11.06], [4.22, 1.49, 11.06], [1.49, 4.22, 11.06], [4.22, 4.22, 11.06], [1.49, 1.49, 11.06], [2.86, 2.86, 12.99], [2.86, -0.0, 13.08], [-0.0, 2.86, 13.08], [0.0, -0.0, 13.17], [2.86, 2.86, 15.1], [0.0, -0.0, 15.1], [1.36, 4.35, 15.1], [4.35, 1.36, 15.1], [1.36, 1.36, 15.1], [4.35, 4.35, 15.1], [0.0, -0.0, 17.03], [-0.0, 2.86, 17.12], [2.86, -0.0, 17.12], [2.86, 2.86, 17.21], [0.0, 0.0, 19.14], [2.86, 2.86, 19.14], [4.22, 1.49, 19.14], [1.49, 4.22, 19.14], [4.22, 4.22, 19.14], [1.49, 1.49, 19.14], [2.86, 2.87, 21.08], [2.86, 0.0, 21.11], [0.0, 2.87, 21.16], [0.0, 0.01, 21.24], [2.85, 2.82, 23.18], [5.71, 0.0, 23.16], [1.38, 4.33, 23.31], [4.34, 1.37, 23.19], [1.37, 1.37, 23.19], [4.33, 4.33, 23.31], [5.71, 17.11, 25.05], [0.0, 2.75, 25.36], [2.85, 16.99, 25.01], [2.86, 2.5, 25.67], [2.86, 8.57, 7.04], [0.0, 5.71, 7.2], [1.33, 10.09, 7.03], [4.38, 7.04, 7.03], [1.33, 7.04, 7.02], [4.38, 10.09, 7.02], [0.0, 5.71, 9.03], [0.0, 8.57, 8.98], [2.86, 5.71, 8.98], [2.85, 8.56, 9.12], [5.71, 5.71, 11.11], [2.85, 8.57, 11.06], [4.22, 7.2, 11.06], [1.49, 9.93, 11.06], [4.22, 9.93, 11.06], [1.49, 7.2, 11.06], [2.86, 8.57, 12.99], [2.86, 5.71, 13.08], [-0.0, 8.57, 13.08], [0.0, 5.71, 13.17], [2.86, 8.57, 15.1], [0.0, 5.71, 15.1], [1.36, 10.06, 15.1], [4.35, 7.08, 15.1], [1.36, 7.08, 15.1], [4.35, 10.06, 15.1], [0.0, 5.71, 17.03], [-0.0, 8.57, 17.12], [2.86, 5.71, 17.12], [2.86, 8.57, 17.21], [-0.0, 5.71, 19.14], [2.86, 8.57, 19.14], [4.22, 7.2, 19.14], [1.49, 9.93, 19.14], [4.22, 9.93, 19.14], [1.49, 7.2, 19.14], [2.85, 8.55, 21.08], [2.85, 5.71, 21.16], [0.0, 8.56, 21.16], [5.71, 5.7, 21.35], [2.86, 8.61, 23.18], [5.71, 5.71, 23.29], [1.36, 10.05, 23.19], [4.33, 7.09, 23.3], [1.38, 7.09, 23.3], [4.34, 10.06, 23.18], [5.71, 5.72, 25.17], [5.71, 8.66, 25.34], [2.85, 5.74, 25.1], [2.86, 8.88, 25.63], [2.86, 14.28, 7.04], [0.0, 11.42, 7.2], [1.33, 15.8, 7.03], [4.38, 12.75, 7.03], [1.33, 12.75, 7.02], [4.38, 15.8, 7.02], [0.0, 11.42, 9.03], [0.0, 14.28, 8.98], [2.86, 11.42, 8.98], [2.85, 14.27, 9.12], [5.71, 11.42, 11.11], [2.85, 14.28, 11.06], [4.22, 12.91, 11.06], [1.49, 15.64, 11.06], [4.22, 15.64, 11.06], [1.49, 12.91, 11.06], [2.86, 14.28, 12.99], [2.86, 11.42, 13.08], [-0.0, 14.28, 13.08], [0.0, 11.42, 13.17], [2.86, 14.28, 15.1], [0.0, 11.42, 15.1], [1.36, 15.77, 15.1], [4.35, 12.79, 15.1], [1.36, 12.79, 15.1], [4.35, 15.77, 15.1], [0.0, 11.42, 17.03], [-0.0, 14.28, 17.12], [2.86, 11.42, 17.12], [2.86, 14.28, 17.21], [-0.0, 11.42, 19.14], [2.86, 14.28, 19.14], [4.22, 12.91, 19.14], [1.49, 15.64, 19.14], [4.22, 15.64, 19.14], [1.49, 12.91, 19.14], [2.86, 14.28, 21.07], [2.85, 11.42, 21.11], [0.0, 14.28, 21.12], [0.0, 11.41, 21.24], [2.85, 14.28, 23.13], [5.71, 11.42, 23.16], [1.36, 15.75, 23.16], [4.35, 12.8, 23.16], [1.36, 12.8, 23.15], [4.35, 15.75, 23.16], [5.71, 11.44, 25.05], [0.0, 14.28, 25.24], [2.85, 11.56, 25.01], [2.85, 14.27, 25.37], [0.0, 7.84, 40.98], [4.27, 9.98, 39.83], [1.44, 9.99, 39.83], [2.86, 12.13, 38.71], [5.71, 9.97, 37.36], [4.28, 7.82, 36.2], [1.43, 7.83, 36.2], [2.85, 9.96, 34.95], [5.71, 7.83, 33.71], [4.29, 10.04, 32.47], [1.43, 10.04, 32.47], [2.86, 12.14, 31.08], [0.0, 10.17, 29.97], [4.36, 7.88, 29.03], [1.35, 7.87, 29.03], [2.85, 9.62, 27.65], [0.0, 12.13, 40.98], [4.27, 14.27, 39.83], [1.44, 14.27, 39.83], [2.86, 16.41, 38.71], [5.71, 14.25, 37.36], [4.28, 12.11, 36.2], [1.43, 12.11, 36.2], [2.85, 14.25, 34.95], [5.71, 12.11, 33.71], [4.29, 14.25, 32.41], [1.42, 14.25, 32.41], [2.86, 16.36, 31.08], [0.0, 14.25, 29.8], [4.3, 12.08, 28.43], [1.41, 12.08, 28.42], [2.86, 14.26, 27.5], [0.0, 16.41, 40.98], [4.27, 1.42, 39.83], [1.44, 1.42, 39.83], [2.86, 3.56, 38.71], [5.71, 1.4, 37.36], [4.28, 16.39, 36.2], [1.43, 16.39, 36.2], [2.85, 1.4, 34.95], [5.71, 16.39, 33.71], [4.29, 1.33, 32.47], [1.43, 1.33, 32.47], [2.85, 3.52, 31.47], [0.0, 1.21, 29.97], [4.3, 16.43, 28.43], [1.4, 16.43, 28.43], [2.85, 1.76, 27.67], [0.0, 3.56, 40.98], [4.27, 5.7, 39.83], [1.44, 5.7, 39.83], [2.86, 7.84, 38.71], [5.71, 5.68, 37.36], [4.28, 3.54, 36.2], [1.43, 3.54, 36.2], [2.85, 5.68, 34.95], [5.71, 3.54, 33.71], [4.28, 5.69, 32.58], [1.42, 5.69, 32.58], [2.85, 7.85, 31.46], [0.0, 5.7, 30.16], [4.36, 3.5, 29.06], [1.35, 3.51, 29.05], [2.86, 5.68, 28.37]], "relaxed_positions_A": [[2.86, 2.86, 7.04], [0.0, 17.13, 7.2], [1.33, 4.38, 7.03], [4.38, 1.33, 7.03], [1.33, 1.33, 7.02], [4.38, 4.38, 7.02], [0.0, 17.13, 9.03], [0.0, 2.85, 8.98], [2.86, 0.0, 8.98], [2.85, 2.85, 9.12], [5.71, 17.13, 11.11], [2.85, 2.86, 11.06], [4.22, 1.49, 11.06], [1.49, 4.22, 11.06], [4.22, 4.22, 11.06], [1.49, 1.49, 11.06], [2.86, 2.86, 12.99], [2.86, 0.0, 13.08], [0.0, 2.86, 13.08], [0.0, 0.0, 13.17], [2.86, 2.86, 15.1], [0.0, 0.0, 15.1], [1.36, 4.35, 15.1], [4.35, 1.36, 15.1], [1.36, 1.36, 15.1], [4.35, 4.35, 15.1], [0.0, 0.0, 17.03], [0.0, 2.86, 17.12], [2.86, 0.0, 17.12], [2.86, 2.86, 17.21], [0.0, 0.0, 19.14], [2.86, 2.86, 19.14], [4.22, 1.49, 19.14], [1.49, 4.22, 19.14], [4.22, 4.22, 19.14], [1.49, 1.49, 19.14], [2.86, 2.86, 21.07], [2.86, 0.0, 21.13], [0.0, 2.86, 21.17], [-0.0, 0.0, 21.23], [2.86, 2.82, 23.26], [5.71, 0.0, 23.18], [1.37, 4.33, 23.24], [4.34, 1.36, 23.18], [1.37, 1.36, 23.18], [4.34, 4.33, 23.24], [5.71, 17.11, 25.06], [0.0, 2.84, 25.33], [2.86, 17.0, 25.05], [2.86, 2.7, 25.47], [2.86, 8.57, 7.04], [0.0, 5.71, 7.2], [1.33, 10.09, 7.03], [4.38, 7.04, 7.03], [1.33, 7.04, 7.02], [4.38, 10.09, 7.02], [0.0, 5.71, 9.03], [0.0, 8.57, 8.98], [2.86, 5.71, 8.98], [2.85, 8.56, 9.12], [5.71, 5.71, 11.11], [2.85, 8.57, 11.06], [4.22, 7.2, 11.06], [1.49, 9.93, 11.06], [4.22, 9.93, 11.06], [1.49, 7.2, 11.06], [2.86, 8.57, 12.99], [2.86, 5.71, 13.08], [0.0, 8.57, 13.08], [0.0, 5.71, 13.17], [2.86, 8.57, 15.1], [0.0, 5.71, 15.1], [1.36, 10.06, 15.1], [4.35, 7.08, 15.1], [1.36, 7.08, 15.1], [4.35, 10.06, 15.1], [0.0, 5.71, 17.03], [0.0, 8.57, 17.12], [2.86, 5.71, 17.12], [2.86, 8.57, 17.21], [0.0, 5.71, 19.14], [2.86, 8.57, 19.14], [4.22, 7.2, 19.14], [1.49, 9.93, 19.14], [4.22, 9.93, 19.14], [1.49, 7.2, 19.14], [2.86, 8.56, 21.07], [2.86, 5.71, 21.16], [-0.0, 8.56, 21.17], [5.71, 5.71, 21.29], [2.86, 8.6, 23.25], [5.71, 5.71, 23.23], [1.37, 10.06, 23.18], [4.34, 7.08, 23.24], [1.37, 7.09, 23.24], [4.34, 10.06, 23.18], [5.71, 5.71, 25.12], [5.71, 8.58, 25.33], [2.85, 5.72, 25.07], [2.86, 8.71, 25.47], [2.86, 14.28, 7.04], [0.0, 11.42, 7.2], [1.33, 15.8, 7.03], [4.38, 12.75, 7.03], [1.33, 12.75, 7.02], [4.38, 15.8, 7.02], [0.0, 11.42, 9.03], [0.0, 14.28, 8.98], [2.86, 11.42, 8.98], [2.85, 14.27, 9.12], [5.71, 11.42, 11.11], [2.85, 14.28, 11.06], [4.22, 12.91, 11.06], [1.49, 15.64, 11.06], [4.22, 15.64, 11.06], [1.49, 12.91, 11.06], [2.86, 14.28, 12.99], [2.86, 11.42, 13.08], [0.0, 14.28, 13.08], [0.0, 11.42, 13.17], [2.86, 14.28, 15.1], [0.0, 11.42, 15.1], [1.36, 15.77, 15.1], [4.35, 12.79, 15.1], [1.36, 12.79, 15.1], [4.35, 15.77, 15.1], [0.0, 11.42, 17.03], [0.0, 14.28, 17.12], [2.86, 11.42, 17.12], [2.86, 14.28, 17.21], [0.0, 11.42, 19.14], [2.86, 14.28, 19.14], [4.22, 12.91, 19.14], [1.49, 15.64, 19.14], [4.22, 15.64, 19.14], [1.49, 12.91, 19.14], [2.86, 14.28, 21.06], [2.86, 11.42, 21.13], [-0.0, 14.28, 21.15], [0.0, 11.42, 21.23], [2.86, 14.27, 23.15], [5.71, 11.42, 23.18], [1.36, 15.75, 23.16], [4.35, 12.8, 23.16], [1.36, 12.8, 23.16], [4.35, 15.75, 23.16], [5.71, 11.44, 25.06], [0.0, 14.28, 25.24], [2.86, 11.54, 25.05], [2.85, 14.27, 25.36], [0.0, 7.85, 41.03], [4.27, 9.99, 39.88], [1.44, 9.99, 39.87], [2.86, 12.13, 38.76], [5.71, 9.97, 37.41], [4.29, 7.83, 36.25], [1.43, 7.83, 36.25], [2.86, 9.97, 34.99], [5.71, 7.83, 33.76], [4.29, 10.03, 32.52], [1.42, 10.03, 32.52], [2.86, 12.13, 31.13], [0.0, 10.16, 30.0], [4.36, 7.87, 29.07], [1.35, 7.87, 29.07], [2.86, 9.49, 27.54], [0.0, 12.13, 41.03], [4.27, 14.27, 39.88], [1.44, 14.28, 39.87], [2.86, 16.42, 38.76], [5.71, 14.26, 37.41], [4.29, 12.11, 36.25], [1.43, 12.12, 36.25], [2.86, 14.25, 34.99], [5.71, 12.12, 33.76], [4.28, 14.26, 32.47], [1.43, 14.26, 32.47], [2.85, 16.39, 31.13], [-0.0, 14.26, 29.92], [4.28, 12.12, 28.58], [1.42, 12.13, 28.59], [2.86, 14.26, 27.5], [0.0, 16.42, 41.03], [4.27, 1.42, 39.88], [1.44, 1.43, 39.87], [2.86, 3.57, 38.76], [5.71, 1.41, 37.41], [4.29, 16.4, 36.25], [1.43, 16.4, 36.25], [2.86, 1.41, 34.99], [5.71, 16.4, 33.76], [4.29, 1.36, 32.52], [1.42, 1.35, 32.52], [2.85, 3.52, 31.45], [0.0, 1.23, 30.0], [4.28, 16.4, 28.59], [1.42, 16.4, 28.59], [2.86, 1.91, 27.54], [0.0, 3.57, 41.03], [4.27, 5.71, 39.88], [1.44, 5.71, 39.87], [2.86, 7.85, 38.76], [5.71, 5.69, 37.41], [4.29, 3.55, 36.25], [1.43, 3.55, 36.25], [2.86, 5.69, 34.99], [5.71, 3.55, 33.76], [4.28, 5.69, 32.62], [1.43, 5.69, 32.62], [2.86, 7.86, 31.44], [0.0, 5.7, 30.19], [4.36, 3.52, 29.08], [1.35, 3.53, 29.07], [2.86, 5.69, 28.33]], "largest_force_eV_per_A": 0.054}, "run_times": ["structure search with the learned potential PET-MAD and D3 (214 atoms): 558 s on 16 vCPUs (AMD EPYC).", "r²SCAN+rVV10 potentials and edges of a bulk crystal in our DFT code (10 atoms): 14 s on 16 vCPUs (AMD EPYC).", "HSE06 band edges of a bulk crystal in our DFT code (10 atoms): 14 s on 16 vCPUs (AMD EPYC).", "r²SCAN+rVV10 relaxation of a slab in our DFT code, 7 runs (64 to 214 atoms): 109 to 3,089 s each on 16 vCPUs (AMD EPYC, Intel Xeon).", "r²SCAN+rVV10 single point of a slab in our DFT code, 3 runs (214 atoms): 358 to 989 s each on 60 vCPUs (AMD EPYC).", "r²SCAN+rVV10 single point of a slab in our DFT code, 4 runs (64 to 150 atoms): 73 to 204 s each on 16 vCPUs (AMD EPYC)."]}